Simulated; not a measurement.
{"series": "Adsorption of single atoms on GaAs(100)-(2×2), ending in As–S pairs", "what_changes": "the element", "about": "These values are gathered from the members' own records, and the series may have further members that aren't given here. A pair of members is compared in the methods that have both. The methods disagree on it if two put it in opposite orders, each by more than any stated margin, and it's otherwise too close to tell if one is within that margin. Signs are counted likewise. A percentage is null where the mean size is within the margin. Agreement between methods doesn't show that they're right.", "quantities": [{"quantity": "adsorption energy, in eV", "methods_and_checks": ["Plane-wave PAW DFT, with one adsorbate in a periodic slab's cell. A learned potential proposed the poses, r²SCAN+rVV10 relaxed the best, and the other functionals took its lowest structure, which they relaxed again on metals and left as it was elsewhere, so another form may be lower in them. Each value is for the lowest structure found in which the adsorbate stays whole, counted from the clean slab and the free adsorbate, and is negative for binding. A member that reacted in every start, or in effect in its lowest structure, is missing. Reactions weren't searched for and no barrier was calculated, so a member with no remark on a lower product may be only metastable too. Members can also differ in their cell, as each one's coverage shows, and unlike surfaces in their slab's thickness and in how fully they're ended."], "members": [{"member": "H", "note": "0.8 per nm²; H bonded to the surface's S at 1.37 Å, with 1 As–S bond of the slab opened; its class is unchecked against measurements", "r²SCAN+rVV10": -1.97, "rev-vdW-DF2": -1.92, "RPBE-D3": -1.85, "HSE06-D3": -1.91, "ωB97M-V": -2.01}, {"member": "N", "note": "0.8 per nm²; N bonded to the surface's As at 1.80 Å, reaching below the outermost atoms; its class is unchecked against measurements", "r²SCAN+rVV10": -3.85, "rev-vdW-DF2": -4.12, "RPBE-D3": -3.87, "HSE06-D3": -3.79, "ωB97M-V": -3.88}, {"member": "O", "note": "0.8 per nm²; O bonded to the surface's As at 1.74 Å, with 1 As–Ga bond of the slab opened; its class is unchecked against measurements", "r²SCAN+rVV10": -4.98, "rev-vdW-DF2": -5.14, "RPBE-D3": -4.72, "HSE06-D3": -4.74, "ωB97M-V": -4.91}, {"member": "F", "note": "0.8 per nm²; F bonded to the surface's Ga at 1.81 Å, with 1 As–Ga bond of the slab opened; its class is unchecked against measurements", "r²SCAN+rVV10": -3.25, "rev-vdW-DF2": -3.35, "RPBE-D3": -3.05, "HSE06-D3": -2.99, "ωB97M-V": -3.2}, {"member": "Cl", "note": "0.8 per nm²; Cl bonded to the surface's As at 2.25 Å; its class is unchecked against measurements", "r²SCAN+rVV10": -2.23, "rev-vdW-DF2": -2.21, "RPBE-D3": -2.1, "HSE06-D3": -2.16, "ωB97M-V": -1.96}], "agreement": {"margin": 0.05, "all methods": {"on_each_member's_sign": {"agree": 5, "disagree": 0}, "on_each_pair's_order": {"agree": 9, "disagree": 0, "too_close_to_tell": 1}}, "rev-vdW-DF2 against r²SCAN+rVV10": {"on_each_member's_sign": {"agree": 5, "disagree": 0}, "on_each_pair's_order": {"agree": 10, "disagree": 0}, "mean_difference": -0.092, "mean_absolute_difference_as_percent_of_the_mean_size": 3.7, "mean_absolute_difference_in_changes_between_members_as_percent_of_their_mean_size": 10.7}, "RPBE-D3 against r²SCAN+rVV10": {"on_each_member's_sign": {"agree": 5, "disagree": 0}, "on_each_pair's_order": {"agree": 10, "disagree": 0}, "mean_difference": 0.138, "mean_absolute_difference_as_percent_of_the_mean_size": 4.5, "mean_absolute_difference_in_changes_between_members_as_percent_of_their_mean_size": 8.4}, "HSE06-D3 against r²SCAN+rVV10": {"on_each_member's_sign": {"agree": 5, "disagree": 0}, "on_each_pair's_order": {"agree": 10, "disagree": 0}, "mean_difference": 0.138, "mean_absolute_difference_as_percent_of_the_mean_size": 4.2, "mean_absolute_difference_in_changes_between_members_as_percent_of_their_mean_size": 7.6}, "ωB97M-V against r²SCAN+rVV10": {"on_each_member's_sign": {"agree": 5, "disagree": 0}, "on_each_pair's_order": {"agree": 9, "disagree": 0, "too_close_to_tell": 1}, "mean_difference": 0.064, "mean_absolute_difference_as_percent_of_the_mean_size": 2.8, "mean_absolute_difference_in_changes_between_members_as_percent_of_their_mean_size": 9.4}}}]}